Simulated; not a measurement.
{"material": "P-6m2 MoP(10-10) on Fm-3m MgS(100)", "family": "metals on semiconductors and insulators", "design": {"substrate": "MgS", "film": "MoP", "fit": 1}, "method": "One abrupt interface between two stoichiometric slabs in vacuum, at 0 K, with the film strained to the substrate. Indices are on the axes of each space group's standard setting. Each crystal was relaxed beforehand in r²SCAN+rVV10 in VASP. The learned potential PET-MAD ranked its faces and endings, and with D3 chose the arrangement, and but for magnetic metals and some other magnets set the film's thinning and inner displacements and each slab's far face, which DFT holds as they are. r²SCAN+rVV10 in our DFT code (PAW, 480 eV, dipole correction) relaxed up to 6 Å on each side of the interface, and the same atoms of each slab alone, for up to three pairs of endings. The values are those of the pair with the highest work of separation less the cost of its two cuts, which is the potential's less what the bare slabs gain in DFT. Band edges are those of the unstrained bulk crystals in HSE06, plus any spin–orbit shift from r²SCAN in VASP, lined up by the atoms' potentials in each slab's middle, and followed to the interface along any field there.", "check_against_measurements": {"summary": "The barriers were compared with published measurements on 249 pairs, whatever face was measured and with a pair's two barriers related by its measured gap, and were 0.45 eV off for electrons and 0.53 for holes (root mean square), with the largest misses on wide gaps. Their differences between two substrates under one metal beat predicting none, though for electrons only narrowly without the gaps of over 5 eV, but those between two metals on one substrate didn't: they were 0.44 eV off against 0.38, though 70% of those measured at 0.2 eV or more had the right sign. The works were compared with those of 62 pairs, mostly from liquid drops on ceramics or glass and then raised by 28% (the median by which the solid metals' calculated surface energies exceed their liquids' measured surface tensions), and were 0.76 J/m² too high on average, most of all on nitrides, SiC and diamond, and their differences were worse than predicting none (1.04 against 0.54 J/m²). The dipole is unchecked. Where two metals' barriers were calculated to differ by 0.65 eV or more, the measured difference was typically a third of that, so a ranking of metals is the calculation's, and may not hold in real contacts. The 25 electron barriers that were calculated at 0.6 eV or less, with 1.5 eV or more for holes, were 0.5 eV too low on average. About a fifth of the library was added after this comparison: most of its magnets, ordered alloys and semimetals, every crystal of over 24 atoms, and those with Pr, Nd or a noble gas. Eleven electron barriers with those metals, seven of them Cr's, were then 0.77 eV off, or 0.43 without Cr on BN, which was 2.2 eV too low. Three more were stopped unfinished.", "properties": {"electron barrier": {"bar": "missed, with an error in a change of substrate of 0.63 eV, against a bar of 0.40 and 1.31 for predicting no change", "least_change_taken_as_resolved": "0.65 eV"}, "hole barrier": {"bar": "missed, with an error in a change of substrate of 0.80 eV, against a bar of 0.40 and 1.71 for predicting no change", "least_change_taken_as_resolved": "0.8 eV"}}, "failed": {"a barrier's change between two metals on one substrate": "an error of 0.44 eV, against a bar of 0.40 and 0.38 for predicting no change", "work of separation": "an error in a change of 1.04 J/m², against a bar of 0.45 and 0.54 for predicting no change"}}, "known_limit": "Against measurements of liquid metals on crystals with a gap, this method's works of separation did worse than predicting no change. They are those of ideal, clean faces, and can be many times the measured ones, above all on diamond, SiC and nitrides. Our DFT code often warns that a k-mesh, which is shifted off Γ, lacks the crystal's symmetry. For 107 bulk crystals with that warning, the HSE06 gaps were within 0.1 eV of VASP's. Its effect on the slabs is untested.", "warnings": ["Nothing tests how far the two crystals would react in time, or whether this interface could be grown. Other faces, endings or oxygen contents can give very different values."], "substrate": {"formula": "MgS", "space_group": "Fm-3m", "lattice_lengths_A": [5.18, 5.18, 5.18], "face": "(100)", "cells_in_the_ending": 1, "outer_planes_before_relaxing": "MgS, MgS at 2.6 Å", "on_the_relaxed_bare_face": "each element's outermost atom lies at a depth of 0.0 Å for S and 0.2 Å for Mg", "hse06_gap_eV": 3.83, "r2scan_rvv10_gap_without_spin_orbit_coupling_eV": 3.46, "spin_orbit_coupling_included": false, "bare_ionisation_energy_eV": 6.0, "bare_electron_affinity_eV": 2.17}, "film": {"formula": "MoP", "space_group": "P-6m2", "lattice_lengths_A": [3.229, 3.229, 3.18], "face": "(10-10)", "cells_in_the_ending": 1, "outer_planes_before_relaxing": "P, Mo at 0.9 Å, P at 2.8 Å", "on_the_relaxed_bare_face": "each element's outermost atom lies at a depth of 0.0 Å for P and 1.0 Å for Mo", "note": "The lattice lengths are the unstrained crystal's, and the bare levels the strained film's.", "bare_work_function_eV": 5.43}, "fit": "5 cells of MoP(10-10) on 4 of MgS(100), with [2-423] along [011], in 53.7 Å² and 106 atoms; the film is strained by +3.0% and +1.5% in the plane and −1.5% along its normal", "values": {"electron_barrier_eV": 1.91, "hole_barrier_eV": 1.92, "work_of_separation_J_per_m2": 0.48, "shortest_distance_across_A": 2.23, "interface_dipole_eV": 1.35}, "standard_errors": {}, "definitions": {"electron_barrier_eV": "The substrate's conduction edge less the Fermi level.", "hole_barrier_eV": "The Fermi level less the substrate's valence edge.", "work_of_separation_J_per_m2": "The energy to part the interface into two relaxed slabs, with the film still strained.", "shortest_distance_across_A": "The shortest distance between an atom of the substrate and one of the film.", "interface_dipole_eV": "How far joining raises the film's levels against the substrate's, from where a common vacuum level puts them."}, "search": ["the learned potential PET-MAD, with D3's dispersion, relaxed 32 placings, and has a work of separation of 0.74 J/m² for this one", "MgS ends, before relaxing and in one cell of its face, in MgS, MgS at 2.6 Å", "MoP ends, before relaxing and in one cell of its face, in P, Mo at 0.9 Å, P at 2.8 Å"], "other_endings": [], "bonding": "shortest distance across 2.23 Å (P–S, the film's atom first); contacts within 1.17 times their covalent radii and 0.7 Å of both atoms' shortest: P–S 1.9 per nm² at 2.23 Å", "structure": {"cell_A": [[7.326, 0.0, 0.0], [0.0, 7.326, 0.0], [0.0, 0.0, 43.2]], "symbols": "Mg S Mg S Mg S Mg S Mg S Mg S Mg S Mg S Mg S Mg S Mg S Mg S Mg S Mg S Mg S Mg S Mg S Mg S Mg S Mg S Mg S Mg S Mg S Mg S Mg S Mg S Mg S Mg S Mo P Mo P Mo P Mo P Mo P Mo P Mo P Mo P Mo P Mo P Mo P Mo P Mo P Mo P Mo P Mo P Mo P Mo P Mo P Mo P Mo P Mo P Mo P Mo P Mo P", "substrate_atoms": 56, "positions_from_the_learned_potential_A": [[3.66, 3.66, 6.73], [1.83, 1.83, 6.54], [1.83, 1.83, 9.15], [7.33, 3.66, 9.23], [0.0, 0.0, 11.8], [1.83, 1.83, 11.8], [1.83, 1.83, 14.39], [3.66, 0.0, 14.39], [0.0, 0.0, 16.98], [1.83, 1.83, 16.98], [1.83, 1.83, 19.58], [7.3, 7.3, 19.6], [0.09, 0.04, 22.23], [1.83, 1.83, 22.09], [3.66, 7.32, 6.73], [1.83, 5.49, 6.54], [1.83, 5.49, 9.15], [7.33, 7.32, 9.23], [0.0, 3.66, 11.8], [1.83, 5.49, 11.8], [1.83, 5.49, 14.39], [3.66, 3.66, 14.39], [0.0, 3.66, 16.98], [1.83, 5.49, 16.98], [1.83, 5.5, 19.59], [7.3, 3.7, 19.6], [0.04, 3.58, 22.23], [1.83, 5.5, 22.07], [7.32, 3.66, 6.73], [5.49, 1.83, 6.54], [5.49, 1.83, 9.15], [3.66, 3.66, 9.23], [3.66, 0.0, 11.8], [5.49, 1.83, 11.8], [5.49, 1.83, 14.39], [7.33, 0.0, 14.39], [3.66, 0.0, 16.98], [5.49, 1.83, 16.98], [5.49, 1.83, 19.59], [3.69, 7.3, 19.6], [3.63, 0.09, 22.23], [5.5, 1.83, 22.07], [7.32, 7.32, 6.73], [5.49, 5.49, 6.54], [5.49, 5.49, 9.15], [3.66, 7.32, 9.23], [3.66, 3.66, 11.8], [5.49, 5.49, 11.8], [5.49, 5.49, 14.39], [7.33, 3.66, 14.39], [3.66, 3.66, 16.98], [5.49, 5.49, 16.98], [5.49, 5.5, 19.42], [3.69, 3.7, 19.6], [3.57, 3.63, 22.24], [5.5, 5.49, 22.74], [0.36, 4.76, 36.66], [1.09, 6.96, 36.03], [1.82, 5.49, 34.12], [2.56, 0.37, 33.23], [0.36, 4.76, 31.38], [1.1, 6.96, 30.47], [1.83, 5.49, 28.63], [2.56, 0.36, 27.73], [3.28, 6.22, 25.96], [1.06, 6.97, 24.93], [4.75, 3.3, 36.66], [5.48, 5.49, 36.03], [6.22, 4.03, 34.12], [6.95, 6.23, 33.23], [4.76, 3.29, 31.38], [5.49, 5.49, 30.47], [6.23, 4.03, 28.63], [6.96, 6.22, 27.73], [0.39, 4.76, 25.96], [5.5, 5.49, 24.95], [1.82, 1.83, 36.66], [2.55, 4.03, 36.03], [3.29, 2.56, 34.12], [4.02, 4.76, 33.23], [1.83, 1.83, 31.38], [2.56, 4.03, 30.47], [3.3, 2.56, 28.63], [4.03, 4.76, 27.73], [4.76, 3.28, 25.96], [2.61, 4.01, 24.93], [6.22, 0.37, 36.66], [6.95, 2.56, 36.03], [0.36, 1.1, 34.12], [1.09, 3.3, 33.23], [6.23, 0.36, 31.38], [6.96, 2.56, 30.47], [0.37, 1.1, 28.63], [1.11, 3.29, 27.73], [1.84, 1.82, 25.96], [6.96, 2.61, 24.93], [3.29, 6.23, 36.66], [4.02, 1.1, 36.03], [4.76, 6.96, 34.12], [5.49, 1.83, 33.23], [3.3, 6.23, 31.38], [4.03, 1.1, 30.47], [4.76, 6.96, 28.63], [5.5, 1.83, 27.73], [6.24, 0.38, 25.96], [4.04, 1.04, 24.93]], "relaxed_positions_A": [[3.66, 3.66, 6.73], [1.83, 1.83, 6.54], [1.83, 1.83, 9.15], [7.33, 3.66, 9.23], [0.0, 0.0, 11.8], [1.83, 1.83, 11.8], [1.83, 1.83, 14.39], [3.66, 0.0, 14.39], [0.0, 0.0, 16.98], [1.83, 1.83, 16.98], [1.83, 1.83, 19.59], [7.29, 7.29, 19.6], [0.09, 0.04, 22.24], [1.83, 1.83, 22.09], [3.66, 7.32, 6.73], [1.83, 5.49, 6.54], [1.83, 5.49, 9.15], [7.33, 7.32, 9.23], [0.0, 3.66, 11.8], [1.83, 5.49, 11.8], [1.83, 5.49, 14.39], [3.66, 3.66, 14.39], [0.0, 3.66, 16.98], [1.83, 5.49, 16.98], [1.83, 5.49, 19.6], [7.3, 3.7, 19.6], [0.04, 3.57, 22.24], [1.83, 5.49, 22.09], [7.32, 3.66, 6.73], [5.49, 1.83, 6.54], [5.49, 1.83, 9.15], [3.66, 3.66, 9.23], [3.66, 0.0, 11.8], [5.49, 1.83, 11.8], [5.49, 1.83, 14.39], [7.33, 0.0, 14.39], [3.66, 0.0, 16.98], [5.49, 1.83, 16.98], [5.5, 1.83, 19.59], [3.69, 7.29, 19.6], [3.63, 0.09, 22.24], [5.5, 1.83, 22.08], [7.32, 7.32, 6.73], [5.49, 5.49, 6.54], [5.49, 5.49, 9.15], [3.66, 7.32, 9.23], [3.66, 3.66, 11.8], [5.49, 5.49, 11.8], [5.49, 5.49, 14.39], [7.33, 3.66, 14.39], [3.66, 3.66, 16.98], [5.49, 5.49, 16.98], [5.5, 5.49, 19.43], [3.7, 3.69, 19.6], [3.58, 3.62, 22.24], [5.5, 5.49, 22.77], [0.36, 4.76, 36.71], [1.09, 6.96, 36.08], [1.83, 5.49, 34.18], [2.56, 0.37, 33.28], [0.37, 4.76, 31.43], [1.1, 6.96, 30.52], [1.83, 5.49, 28.68], [2.57, 0.36, 27.79], [3.27, 6.22, 25.98], [1.05, 6.99, 24.96], [4.75, 3.3, 36.71], [5.49, 5.49, 36.08], [6.22, 4.03, 34.18], [6.96, 6.23, 33.28], [4.76, 3.3, 31.43], [5.5, 5.49, 30.52], [6.22, 4.03, 28.68], [6.96, 6.22, 27.78], [0.4, 4.76, 25.98], [5.5, 5.49, 25.0], [1.82, 1.83, 36.71], [2.56, 4.03, 36.08], [3.29, 2.56, 34.18], [4.03, 4.76, 33.28], [1.83, 1.83, 31.43], [2.57, 4.03, 30.52], [3.3, 2.56, 28.68], [4.03, 4.76, 27.78], [4.75, 3.27, 25.98], [2.61, 3.99, 24.96], [6.22, 0.37, 36.71], [6.95, 2.56, 36.08], [0.36, 1.1, 34.18], [1.1, 3.3, 33.28], [6.23, 0.36, 31.43], [6.96, 2.56, 30.52], [0.36, 1.1, 28.68], [1.1, 3.29, 27.79], [1.83, 1.83, 26.01], [6.98, 2.61, 24.97], [3.29, 6.23, 36.71], [4.02, 1.1, 36.08], [4.76, 6.96, 34.18], [5.49, 1.83, 33.28], [3.3, 6.23, 31.43], [4.03, 1.1, 30.52], [4.77, 6.96, 28.68], [5.5, 1.83, 27.79], [6.24, 0.38, 25.98], [4.01, 1.04, 24.97]], "largest_force_eV_per_A": 0.016}, "run_times": ["structure search with the learned potential PET-MAD and D3 (106 atoms): 123 s on 16 vCPUs (AMD EPYC).", "r²SCAN+rVV10 potentials and edges of a bulk crystal in our DFT code (2 atoms): 3 s on 16 vCPUs (AMD EPYC).", "HSE06 band edges of a bulk crystal in our DFT code (2 atoms): 4 s on 16 vCPUs (AMD EPYC).", "r²SCAN+rVV10 relaxation of a slab in our DFT code, 3 runs (50 to 106 atoms): 26 to 127 s each on 16 vCPUs (AMD EPYC, Intel Xeon).", "r²SCAN+rVV10 single point of a slab in our DFT code, 3 runs (50 to 106 atoms): 18 to 119 s each on 16 vCPUs (AMD EPYC, Intel Xeon)."]}